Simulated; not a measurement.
{"material": "Fm-3m CoSi₂(111) on Pnma AgTe(100)", "family": "metals on semiconductors and insulators", "design": {"substrate": "AgTe", "film": "CoSi2", "fit": 1}, "method": "Our DFT code. r²SCAN+rVV10 with PAW at 480 eV and a dipole correction, on two stoichiometric slabs that meet at one interface, in vacuum. A metal's slab is about 12 Å thick, and another's about 18 to 22 Å, or less in the densest crystals. The learned potential PET-MAD, with D3, thins the strained film, relaxes each slab's far face, and searches the placings of a few stored endings. It moves a magnetic metal, and some other magnets, only as a whole, and those thin as a usual metal does. For up to three pairs of endings, DFT then relaxes up to 6 Å on each side of the interface, with the rest of the film rigid, and the same atoms of each slab alone. The values are those of the pair with the highest work of separation less the cost of its two cuts, which is the potential's less what the bare slabs gain in DFT. Band edges are the unstrained bulk crystals' in HSE06, plus spin–orbit shifts from r²SCAN in VASP where an element is as heavy as Cu (in a magnet, only with Se, Br, Te or I). They are lined up by the atoms' potentials in each slab's middle, and followed to the interface along any field there. Where a metal's carriers enter r²SCAN's own bands, they are read just behind the relaxed atoms. The crystals were relaxed once beforehand in VASP's r²SCAN+rVV10, and PET-MAD ranked their faces.", "check_against_measurements": {"summary": "The barriers were compared with published measurements on 249 pairs, whatever face was measured and with a pair's two barriers related by its measured gap, and were 0.45 eV off for electrons and 0.53 for holes (root mean square), with the largest misses on wide gaps. Their differences between two substrates under one metal beat predicting none, though for electrons only narrowly without the gaps of over 5 eV, but those between two metals on one substrate didn't: they were 0.44 eV off against 0.38, though 70% of those measured at 0.2 eV or more had the right sign. The works were compared with those of 62 pairs, mostly from liquid drops on ceramics or glass and then raised by 28% (the median by which the solid metals' calculated surface energies exceed their liquids' measured surface tensions), and were 0.76 J/m² too high on average, most of all on nitrides, SiC and diamond, and their differences were worse than predicting none (1.04 against 0.54 J/m²). The dipole is unchecked. Where two metals' barriers were calculated to differ by 0.65 eV or more, the measured difference was typically a third of that, so a ranking of metals is the calculation's, and may not hold in real contacts. The 25 electron barriers that were calculated at 0.6 eV or less, with 1.5 eV or more for holes, were 0.5 eV too low on average. About a fifth of the library was added after this comparison: most of its magnets, ordered alloys and semimetals, every crystal of over 24 atoms, and those with Pr, Nd or a noble gas. Eleven electron barriers with those metals, seven of them Cr's, were then 0.77 eV off, or 0.43 without Cr on BN, which was 2.2 eV too low. Three more were stopped unfinished.", "properties": {"electron barrier": {"bar": "missed, with an error in a change of substrate of 0.63 eV, against a bar of 0.40 and 1.31 for predicting no change", "least_change_taken_as_resolved": "0.65 eV"}, "hole barrier": {"bar": "missed, with an error in a change of substrate of 0.80 eV, against a bar of 0.40 and 1.71 for predicting no change", "least_change_taken_as_resolved": "0.8 eV"}}, "failed": {"a barrier's change between two metals on one substrate": "an error of 0.44 eV, against a bar of 0.40 and 0.38 for predicting no change", "work of separation": "an error in a change of 1.04 J/m², against a bar of 0.45 and 0.54 for predicting no change"}}, "known_limit": "Against measurements of liquid metals on crystals with a gap, this method's works of separation did worse than predicting no change. They are those of ideal, clean faces, and can be many times the measured ones, above all on diamond, SiC and nitrides.", "no_result": "The band edges of bulk AgTe couldn't be calculated, so no DFT was run on the interface. The electrons did not reach self-consistency.", "run_times": ["structure search with the learned potential PET-MAD and D3 (264 atoms): 561 s on 16 vCPUs (Intel Xeon).", "r²SCAN+rVV10 potentials and edges of a bulk crystal in our DFT code (32 atoms): 20 s on 16 vCPUs (AMD EPYC).", "HSE06 band edges of a bulk crystal in our DFT code (32 atoms): 47 s on 60 vCPUs (Intel Xeon).", "a step, with no result: 2,082 s on 16 vCPUs (Intel Xeon)."]}